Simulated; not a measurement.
{"material": "Pnnm InS(010) on Pnma LaScO₃(111)", "family": "junctions of semiconductors and insulators", "design": {"substrate": "LaScO3", "film": "InS", "fit": 1}, "method": "One abrupt interface between two stoichiometric slabs in vacuum, at 0 K, with the film strained to the substrate. Indices are on the axes of each space group's standard setting. Each crystal was relaxed beforehand in r²SCAN+rVV10 in VASP. The learned potential PET-MAD ranked its faces and endings, and with D3 chose the arrangement, and but for magnetic metals and some other magnets set the film's thinning and inner displacements and each slab's far face, which DFT holds as they are. r²SCAN+rVV10 in our DFT code (PAW, 480 eV, dipole correction) relaxed up to 6 Å on each side of the interface, and the same atoms of each slab alone, for up to three pairs of endings. The values are those of the pair with the highest work of separation less the cost of its two cuts, which is the potential's less what the bare slabs gain in DFT. Band edges are those of the unstrained bulk crystals in HSE06, plus any spin–orbit shift from r²SCAN in VASP, lined up by the atoms' potentials in each slab's middle, and followed to the interface along any field there.", "check_against_measurements": {"summary": "The valence offsets were compared with published measurements on 103 pairs, whatever face was measured, and the conduction offsets on 40, many of them derived from measured gaps. They were 0.91 and 0.93 eV off (root mean square). Half of the valence offsets were within 0.38 eV, but 19 missed by over 1 eV, and the worst by 3.9 eV. Sorted afterwards, those with a face that is said to be made neutral by a partly filled plane, or with a warning of a field, did no better than predicting no change, and those with a gap of over 6 eV were about 1.2 eV off. The work and the dipole are unchecked. About a fifth of the library was added after this comparison: most of its magnets, ordered alloys and semimetals, every crystal of over 24 atoms, and those with Pr, Nd or a noble gas.", "properties": {"valence offset": {"bar": "missed, with a mean error in a change of 0.92 eV, against a bar of 0.35 and 1.76 for predicting no change", "least_change_taken_as_resolved": "0.95 eV"}, "conduction offset": {"bar": "missed, with a mean error in a change of 0.70 eV, against a bar of 0.35 and 1.42 for predicting no change", "least_change_taken_as_resolved": "0.95 eV"}}}, "warnings": ["Nothing tests how far the two crystals would react in time, or whether this interface could be grown. Other faces, endings or oxygen contents can give very different values."], "caution": "Some of these results are doubtful; see the notes after them.", "substrate": {"formula": "LaScO3", "space_group": "Pnma", "lattice_lengths_A": [5.786, 8.083, 5.672], "face": "(111)", "cells_in_the_ending": 1, "outer_planes_before_relaxing": "La, O at 0.4 Å, Sc₂O₂ at 0.9 Å, O₂ at 1.2 Å (the cut goes through a plane of La₂O, and leaves it partly filled, with La)", "on_the_relaxed_bare_face": "each element's outermost atom lies at a depth of 0.0 Å for La, 0.2 Å for O and 0.7 Å for Sc", "hse06_gap_eV": 5.84, "r2scan_rvv10_gap_without_spin_orbit_coupling_eV": 4.51, "spin_orbit_coupling_included": true, "bare_ionisation_energy_eV": 5.6, "bare_electron_affinity_eV": -0.24}, "film": {"formula": "InS", "space_group": "Pnnm", "lattice_lengths_A": [4.488, 10.7, 3.954], "face": "(010)", "cells_in_the_ending": 1, "outer_planes_before_relaxing": "S, In at 0.4 Å, In at 2.9 Å", "on_the_relaxed_bare_face": "each element's outermost atom lies at a depth of 0.0 Å for S and 1.0 Å for In", "note": "The lattice lengths are the unstrained crystal's, and the bare levels the strained film's.", "hse06_gap_eV": 1.89, "r2scan_rvv10_gap_without_spin_orbit_coupling_eV": 1.48, "spin_orbit_coupling_included": true, "bare_ionisation_energy_eV": 7.09, "bare_electron_affinity_eV": 5.21}, "fit": "4 cells of InS(010) on 1 of LaScO₃(111), with [001] along [10-1], in 73.3 Å² and 180 atoms; the film is strained by +2.6% and +0.6% in the plane and −0.1% along its normal", "values": {"valence_offset_eV": 1.33, "conduction_offset_eV": -2.62, "work_of_separation_J_per_m2": 1.18, "shortest_distance_across_A": 2.07, "interface_dipole_eV": 2.82, "alignment": "straddling (type I), with the lower conduction edge in InS and the higher valence edge in InS"}, "standard_errors": {}, "definitions": {"valence_offset_eV": "The film's valence edge less the substrate's.", "conduction_offset_eV": "The film's conduction edge less the substrate's.", "work_of_separation_J_per_m2": "The energy to part the interface into two relaxed slabs, with the film still strained.", "shortest_distance_across_A": "The shortest distance between an atom of the substrate and one of the film.", "interface_dipole_eV": "How far joining raises the film's levels against the substrate's, from where a common vacuum level puts them."}, "search": ["the learned potential PET-MAD, with D3's dispersion, relaxed 32 placings of 2 pairs of endings, and has a work of separation of 1.21 J/m² for this one", "LaScO₃ ends, before relaxing and in one cell of its face, in La, O at 0.4 Å, Sc₂O₂ at 0.9 Å, O₂ at 1.2 Å (the cut goes through a plane of La₂O, and leaves it partly filled, with La)", "InS ends, before relaxing and in one cell of its face, in S, In at 0.4 Å, In at 2.9 Å"], "other_endings": ["in the same DFT with LaScO₃ ending in LaO₂, Sc₂O at 0.6 Å, O₂ at 1.0 Å, La₂O at 1.4 Å (the cut goes through a plane of La₂O₂, and leaves it partly filled, with LaO₂), which ranks 0.29 J/m² behind: valence offset +0.11 eV, conduction offset −3.84 eV, dipole +1.51 eV and work of separation 0.89 J/m², with a bare ionisation energy of 5.69 eV for LaScO₃ and In–O nearest across (its joined cell's furthest atom, of In, moved 1.53 Å; less sure, for a rearranged joined cell and a rearranged bare slab)"], "bonding": "shortest distance across 2.07 Å (In–O, the film's atom first); contacts within 1.17 times their covalent radii and 0.7 Å of both atoms' shortest: In–O 2.7 per nm² at 2.07 Å, S–Sc 2.7 per nm² at 2.66–2.68 Å, S–La 5.5 per nm² at 3.30–3.65 Å", "structure": {"cell_A": [[8.103, 0.0, 0.0], [3.971, 9.041, 0.0], [0.0, 0.0, 60.48]], "symbols": "La O O O Sc Sc O O O La La O O O Sc Sc O O O La La O O O Sc Sc O O O La La O O O Sc Sc O O O La La O O O Sc Sc O O O La La O O O Sc Sc O O O La La O O O Sc Sc O O O La La O O O Sc Sc O O O La La O O O Sc Sc O O O La La O O O Sc Sc O O O La S In In S S In In S S In In S S In In S S In In S S In In S S In In S S In In S S In In S S In In S S In In S S In In S S In In S S In In S S In In S S In In S S In In S S In In S S In In S S In In S", "substrate_atoms": 100, "positions_from_the_learned_potential_A": [[6.02, 2.85, 7.8], [5.69, 8.61, 7.95], [3.31, 7.05, 8.13], [4.35, 4.23, 8.24], [11.84, 9.01, 8.39], [3.58, 0.12, 8.49], [7.34, 4.81, 8.44], [7.89, 2.0, 8.79], [5.61, 0.42, 8.17], [5.47, 6.3, 8.9], [9.57, 6.28, 9.09], [3.36, 1.61, 9.69], [7.59, 7.66, 9.78], [9.83, 4.22, 10.14], [3.7, 3.62, 10.08], [7.87, 3.61, 10.1], [5.79, 3.09, 10.31], [3.89, 8.67, 10.36], [4.27, 5.56, 10.8], [5.99, 0.92, 11.14], [1.82, 0.84, 11.3], [9.81, 6.99, 11.38], [7.54, 5.2, 11.5], [8.19, 2.35, 11.75], [7.8, 7.23, 11.9], [3.71, 7.24, 11.91], [3.43, 3.12, 12.14], [4.08, 0.24, 12.35], [5.77, 7.54, 12.38], [9.74, 4.64, 12.64], [5.58, 4.58, 12.67], [11.3, 8.94, 13.06], [3.4, 5.97, 13.53], [5.83, 2.38, 13.58], [7.86, 1.83, 13.72], [3.81, 1.83, 13.72], [1.79, 1.28, 13.86], [8.19, 6.73, 13.91], [8.39, 3.76, 14.38], [6.02, 8.1, 14.74], [9.98, 8.06, 14.82], [5.83, 5.23, 15.01], [3.55, 3.4, 15.1], [4.22, 0.54, 15.34], [3.81, 5.44, 15.53], [7.86, 5.44, 15.53], [7.53, 1.31, 15.72], [4.07, 7.49, 15.96], [9.89, 5.66, 16.06], [5.74, 2.83, 16.24], [1.6, 2.79, 16.32], [7.33, 7.13, 16.68], [7.53, 4.15, 17.15], [1.86, 0.57, 17.2], [3.89, 0.02, 17.34], [7.94, 0.02, 17.34], [9.89, 8.51, 17.48], [4.22, 4.92, 17.53], [4.42, 1.94, 18.0], [10.15, 6.28, 18.37], [6.01, 6.24, 18.44], [1.86, 3.41, 18.63], [7.68, 1.58, 18.72], [4.22, 7.77, 18.96], [7.94, 3.63, 19.15], [3.89, 3.63, 19.15], [7.53, 8.53, 19.34], [8.2, 5.68, 19.58], [5.92, 3.84, 19.68], [1.78, 1.02, 19.88], [5.71, 0.99, 19.96], [3.35, 5.34, 20.27], [3.65, 2.29, 20.73], [9.98, 7.8, 20.88], [3.92, 7.24, 20.96], [7.94, 7.26, 20.96], [5.93, 6.69, 21.09], [8.27, 3.08, 21.08], [0.47, 0.1, 21.59], [6.24, 4.46, 22.01], [1.95, 4.42, 21.99], [5.97, 1.49, 22.38], [7.7, 8.85, 22.31], [8.33, 5.96, 22.52], [3.92, 1.83, 22.82], [8.0, 1.78, 22.7], [3.6, 6.78, 23.08], [4.23, 3.88, 23.09], [1.94, 2.22, 22.98], [9.94, 8.28, 23.44], [5.85, 8.15, 23.62], [7.76, 3.51, 23.87], [8.28, 0.64, 24.35], [5.96, 5.83, 24.24], [8.02, 5.47, 24.52], [3.99, 5.29, 24.43], [10.07, 4.82, 24.53], [3.56, 1.31, 24.9], [8.23, 7.49, 24.82], [1.46, 2.51, 25.26], [3.87, 8.19, 52.68], [9.95, 7.2, 51.69], [5.91, 1.31, 49.27], [11.91, 8.79, 48.94], [9.91, 6.54, 46.86], [3.83, 8.09, 46.5], [7.94, 0.11, 43.93], [5.92, 1.66, 43.57], [3.83, 8.44, 41.52], [9.91, 6.89, 41.16], [5.91, 1.31, 38.59], [11.91, 8.8, 38.23], [9.91, 6.54, 36.17], [3.83, 8.09, 35.82], [7.94, 0.11, 33.25], [5.92, 1.66, 32.89], [3.84, 8.25, 30.8], [9.8, 6.75, 30.5], [8.03, 8.92, 26.33], [10.36, 8.5, 26.97], [7.93, 8.19, 52.68], [5.9, 7.2, 51.69], [1.86, 1.31, 49.27], [7.86, 8.79, 48.94], [5.85, 6.54, 46.86], [7.88, 8.09, 46.5], [3.89, 0.11, 43.93], [1.87, 1.66, 43.57], [7.88, 8.44, 41.52], [5.86, 6.89, 41.16], [1.86, 1.31, 38.59], [7.86, 8.8, 38.23], [5.85, 6.54, 36.17], [7.88, 8.09, 35.82], [3.89, 0.11, 33.25], [1.87, 1.66, 32.89], [7.89, 8.45, 30.76], [5.97, 6.77, 30.5], [7.84, 0.97, 28.78], [5.76, 8.42, 27.03], [3.92, 3.67, 52.68], [1.89, 2.68, 51.69], [9.93, 5.83, 49.27], [3.85, 4.27, 48.94], [1.84, 2.02, 46.86], [3.87, 3.57, 46.5], [3.85, 4.63, 43.93], [9.93, 6.18, 43.57], [3.87, 3.92, 41.52], [1.85, 2.37, 41.16], [9.93, 5.83, 38.59], [3.85, 4.28, 38.23], [1.84, 2.02, 36.17], [3.87, 3.57, 35.82], [3.85, 4.63, 33.25], [9.93, 6.18, 32.89], [3.86, 3.9, 30.76], [1.79, 2.36, 30.39], [10.08, 6.07, 27.88], [3.94, 4.77, 27.01], [7.97, 3.67, 52.68], [5.94, 2.68, 51.69], [5.87, 5.83, 49.27], [7.9, 4.27, 48.94], [5.89, 2.02, 46.86], [7.92, 3.57, 46.5], [7.9, 4.63, 43.93], [5.88, 6.18, 43.57], [7.92, 3.92, 41.52], [5.9, 2.37, 41.16], [5.87, 5.83, 38.59], [7.9, 4.28, 38.23], [5.89, 2.02, 36.17], [7.92, 3.57, 35.82], [7.9, 4.63, 33.25], [5.88, 6.18, 32.89], [7.92, 4.08, 30.83], [5.91, 2.37, 30.4], [5.95, 5.98, 27.9], [8.03, 4.8, 27.08]], "relaxed_positions_A": [[6.02, 2.85, 7.8], [5.69, 8.61, 7.95], [3.31, 7.05, 8.13], [4.35, 4.23, 8.24], [11.84, 9.01, 8.39], [3.58, 0.12, 8.49], [7.34, 4.81, 8.44], [7.89, 2.0, 8.79], [5.61, 0.42, 8.17], [5.47, 6.3, 8.9], [9.57, 6.28, 9.09], [3.36, 1.61, 9.69], [7.59, 7.66, 9.78], [9.83, 4.22, 10.14], [3.7, 3.62, 10.08], [7.87, 3.61, 10.1], [5.79, 3.09, 10.31], [3.89, 8.67, 10.36], [4.27, 5.56, 10.8], [5.99, 0.92, 11.14], [1.82, 0.84, 11.3], [9.81, 6.99, 11.38], [7.54, 5.2, 11.5], [8.19, 2.35, 11.75], [7.8, 7.23, 11.9], [3.71, 7.24, 11.91], [3.43, 3.12, 12.14], [4.08, 0.24, 12.35], [5.77, 7.54, 12.38], [9.74, 4.64, 12.64], [5.58, 4.58, 12.67], [11.3, 8.94, 13.06], [3.4, 5.97, 13.53], [5.83, 2.38, 13.58], [7.86, 1.83, 13.72], [3.81, 1.83, 13.72], [1.79, 1.28, 13.86], [8.19, 6.73, 13.91], [8.39, 3.76, 14.38], [6.02, 8.1, 14.74], [9.98, 8.06, 14.82], [5.83, 5.23, 15.01], [3.55, 3.4, 15.1], [4.22, 0.54, 15.34], [3.81, 5.44, 15.53], [7.86, 5.44, 15.53], [7.53, 1.31, 15.72], [4.07, 7.49, 15.96], [9.89, 5.66, 16.06], [5.74, 2.83, 16.24], [1.6, 2.79, 16.32], [7.33, 7.13, 16.68], [7.53, 4.15, 17.15], [1.86, 0.57, 17.2], [3.89, 0.02, 17.34], [7.94, 0.02, 17.34], [9.89, 8.51, 17.48], [4.22, 4.92, 17.53], [4.42, 1.94, 18.0], [10.15, 6.28, 18.37], [6.01, 6.24, 18.44], [1.86, 3.41, 18.63], [7.68, 1.58, 18.72], [4.22, 7.77, 18.96], [7.94, 3.63, 19.15], [3.89, 3.63, 19.15], [7.53, 8.53, 19.34], [8.2, 5.68, 19.58], [5.92, 3.84, 19.68], [1.78, 1.02, 19.87], [5.72, 1.0, 19.95], [3.37, 5.33, 20.28], [3.64, 2.31, 20.75], [9.98, 7.8, 20.89], [3.92, 7.24, 20.96], [7.94, 7.27, 20.96], [5.93, 6.7, 21.13], [8.26, 3.09, 21.09], [0.44, 0.1, 21.59], [6.24, 4.46, 22.0], [1.95, 4.42, 22.0], [5.96, 1.52, 22.38], [7.69, 8.85, 22.31], [8.34, 5.99, 22.55], [3.92, 1.84, 22.83], [7.99, 1.78, 22.7], [3.59, 6.78, 23.08], [4.22, 3.88, 23.1], [1.93, 2.21, 22.99], [9.94, 8.29, 23.43], [5.83, 8.16, 23.61], [7.76, 3.52, 23.87], [8.26, 0.63, 24.35], [5.96, 5.84, 24.28], [8.02, 5.49, 24.52], [3.99, 5.29, 24.44], [10.07, 4.82, 24.56], [3.56, 1.33, 24.91], [8.27, 7.51, 24.89], [1.44, 2.51, 25.25], [3.84, 8.14, 52.7], [9.92, 7.16, 51.71], [5.88, 1.26, 49.29], [11.88, 8.74, 48.96], [9.87, 6.5, 46.88], [3.79, 8.05, 46.52], [7.91, 0.06, 43.95], [5.88, 1.62, 43.6], [3.8, 8.39, 41.54], [9.87, 6.84, 41.18], [5.88, 1.27, 38.61], [11.88, 8.75, 38.25], [9.87, 6.5, 36.19], [3.79, 8.05, 35.84], [7.91, 0.06, 33.27], [5.88, 1.62, 32.91], [3.81, 8.15, 30.86], [9.75, 6.67, 30.51], [8.04, 8.96, 26.35], [10.39, 8.52, 27.04], [7.89, 8.14, 52.7], [5.87, 7.16, 51.71], [1.83, 1.26, 49.29], [7.83, 8.74, 48.96], [5.82, 6.5, 46.88], [7.85, 8.05, 46.52], [3.86, 0.06, 43.95], [1.83, 1.62, 43.6], [7.85, 8.39, 41.54], [5.82, 6.84, 41.18], [1.83, 1.27, 38.61], [7.83, 8.75, 38.25], [5.82, 6.5, 36.19], [7.85, 8.05, 35.84], [3.86, 0.06, 33.27], [1.83, 1.62, 32.91], [7.86, 8.42, 30.81], [5.97, 6.69, 30.51], [7.79, 0.82, 28.89], [5.75, 8.45, 27.07], [3.88, 3.62, 52.7], [1.86, 2.64, 51.71], [9.89, 5.78, 49.29], [3.82, 4.22, 48.96], [1.81, 1.97, 46.88], [3.83, 3.53, 46.52], [3.82, 4.58, 43.95], [9.89, 6.14, 43.6], [3.84, 3.87, 41.54], [1.81, 2.32, 41.18], [9.89, 5.79, 38.61], [3.82, 4.23, 38.25], [1.81, 1.97, 36.19], [3.83, 3.53, 35.84], [3.82, 4.58, 33.27], [9.89, 6.14, 32.91], [3.81, 3.82, 30.77], [1.72, 2.32, 30.42], [10.07, 6.05, 27.87], [3.94, 4.75, 27.04], [7.93, 3.62, 52.7], [5.91, 2.64, 51.71], [5.84, 5.78, 49.29], [7.87, 4.22, 48.96], [5.86, 1.97, 46.88], [7.89, 3.53, 46.52], [7.87, 4.58, 43.95], [5.84, 6.14, 43.6], [7.89, 3.87, 41.54], [5.86, 2.32, 41.18], [5.84, 5.79, 38.61], [7.87, 4.23, 38.25], [5.86, 1.97, 36.19], [7.89, 3.53, 35.84], [7.87, 4.58, 33.27], [5.84, 6.14, 32.91], [7.88, 4.06, 30.85], [5.89, 2.34, 30.44], [5.94, 6.0, 27.87], [8.02, 4.78, 27.11]], "largest_force_eV_per_A": 0.064}, "notes_on_the_results": {"warnings": ["LaScO₃'s bare levels, and so the dipole, are those of its partly filled plane, and may be far from a real surface's. So may the line-up, where the crystals hardly bond.", "The joined cell has rearranged, moving an atom of In in InS by 2.8 Å, and another search could end elsewhere.", "Alone, the slab of InS has rearranged, moving an atom of In by 1.5 Å. Its bare levels are that slab's, and the work is measured against it."]}, "run_times": ["structure search with the learned potential PET-MAD and D3 (180 atoms): 531 s on 16 vCPUs (AMD EPYC).", "r²SCAN+rVV10 potentials and edges of a bulk crystal in our DFT code, 2 runs (8 to 20 atoms): 10 to 11 s each on 16 vCPUs (AMD EPYC, Intel Xeon).", "HSE06 band edges of a bulk crystal in our DFT code (20 atoms): 10 s on 60 vCPUs (AMD EPYC).", "HSE06 band edges of a bulk crystal in our DFT code (8 atoms): 8 s on 16 vCPUs (AMD EPYC).", "r²SCAN+rVV10 relaxation of a slab in our DFT code, 5 runs (80 to 180 atoms): 70 to 830 s each on 16 vCPUs (Intel Xeon).", "r²SCAN+rVV10 single point of a slab in our DFT code, 2 runs (180 atoms): 220 to 239 s each on 60 vCPUs (AMD EPYC).", "r²SCAN+rVV10 single point of a slab in our DFT code, 3 runs (80 to 100 atoms): 80 to 126 s each on 16 vCPUs (AMD EPYC)."]}